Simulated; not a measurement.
{"material": "Fdd2 Ag₂O₃(010) on Pm-3m LaAlO₃(100)", "family": "junctions of semiconductors and insulators", "design": {"substrate": "LaAlO3 Pm-3m", "film": "Ag2O3", "fit": 1}, "method": "One abrupt interface between two stoichiometric slabs in vacuum, at 0 K, with the film strained to the substrate. Indices are on the axes of each space group's standard setting. Each crystal was relaxed beforehand in r²SCAN+rVV10 in VASP. The learned potential PET-MAD ranked its faces and endings, and with D3 chose the arrangement, and but for magnetic metals and some other magnets set the film's thinning and inner displacements and each slab's far face, which DFT holds as they are. r²SCAN+rVV10 in our DFT code (PAW, 480 eV, dipole correction) relaxed up to 6 Å on each side of the interface, and the same atoms of each slab alone, for up to three pairs of endings. The values are those of the pair with the highest work of separation less the cost of its two cuts, which is the potential's less what the bare slabs gain in DFT. Band edges are those of the unstrained bulk crystals in HSE06, plus any spin–orbit shift from r²SCAN in VASP, lined up by the atoms' potentials in each slab's middle, and followed to the interface along any field there.", "check_against_measurements": {"summary": "The valence offsets were compared with published measurements on 103 pairs, whatever face was measured, and the conduction offsets on 40, many of them derived from measured gaps. They were 0.91 and 0.93 eV off (root mean square). Half of the valence offsets were within 0.38 eV, but 19 missed by over 1 eV, and the worst by 3.9 eV. Sorted afterwards, those with a face that is said to be made neutral by a partly filled plane, or with a warning of a field, did no better than predicting no change, and those with a gap of over 6 eV were about 1.2 eV off. The work and the dipole are unchecked. About a fifth of the library was added after this comparison: most of its magnets, ordered alloys and semimetals, every crystal of over 24 atoms, and those with Pr, Nd or a noble gas.", "properties": {"valence offset": {"bar": "missed, with a mean error in a change of 0.92 eV, against a bar of 0.35 and 1.76 for predicting no change", "least_change_taken_as_resolved": "0.95 eV"}, "conduction offset": {"bar": "missed, with a mean error in a change of 0.70 eV, against a bar of 0.35 and 1.42 for predicting no change", "least_change_taken_as_resolved": "0.95 eV"}}}, "known_limit": "Our DFT code often warns that a k-mesh, which is shifted off Γ, lacks the crystal's symmetry. For 107 bulk crystals with that warning, the HSE06 gaps were within 0.1 eV of VASP's. Its effect on the slabs is untested.", "warnings": ["Nothing tests how far the two crystals would react in time, or whether this interface could be grown. Other faces, endings or oxygen contents can give very different values."], "caution": "Some of these results are doubtful; see the notes after them.", "substrate": {"formula": "LaAlO3", "space_group": "Pm-3m", "lattice_lengths_A": [3.775, 3.775, 3.775], "face": "(100)", "cells_in_the_ending": 4, "outer_planes_before_relaxing": "Al₄O₇, La₄O₄ at 1.9 Å", "on_the_relaxed_bare_face": "each element's outermost atom lies at a depth of 0.0 Å for O, 0.1 Å for Al and 1.9 Å for La", "hse06_gap_eV": 4.87, "r2scan_rvv10_gap_without_spin_orbit_coupling_eV": 4.0, "spin_orbit_coupling_included": true, "bare_ionisation_energy_eV": 7.07, "bare_electron_affinity_eV": 2.2}, "film": {"formula": "Ag2O3", "space_group": "Fdd2", "lattice_lengths_A": [10.478, 12.9, 3.621], "face": "(010)", "cells_in_the_ending": 1, "outer_planes_before_relaxing": "O, Ag at 0.5 Å, O at 1.1 Å, Ag at 1.7 Å", "on_the_relaxed_bare_face": "each element's outermost atom lies at a depth of 0.0 Å for O and 0.5 Å for Ag", "note": "The lattice lengths are the unstrained crystal's, and the bare levels the strained film's.", "hse06_gap_eV": 1.7, "r2scan_rvv10_gap_without_spin_orbit_coupling_eV": 0.71, "spin_orbit_coupling_included": true, "bare_ionisation_energy_eV": 7.67, "bare_electron_affinity_eV": 5.97}, "fit": "3 cells of Ag₂O₃(010) on 4 of LaAlO₃(100), with [103] along [010], in 57.0 Å² and 205 atoms; the film is strained by +1.9% and −1.7% in the plane and +0.1% along its normal", "values": {"valence_offset_eV": -0.33, "conduction_offset_eV": -3.5, "work_of_separation_J_per_m2": 1.93, "shortest_distance_across_A": 1.85, "interface_dipole_eV": 0.27, "alignment": "staggered (type II), with the lower conduction edge in Ag₂O₃ and the higher valence edge in LaAlO₃"}, "standard_errors": {"work_of_separation_J_per_m2": 0.08, "valence_offset_eV": 0.11, "conduction_offset_eV": 0.11, "interface_dipole_eV": 0.32, "shortest_distance_across_A": 0.04}, "definitions": {"valence_offset_eV": "The film's valence edge less the substrate's.", "conduction_offset_eV": "The film's conduction edge less the substrate's.", "work_of_separation_J_per_m2": "The energy to part the interface into two relaxed slabs, with the film still strained.", "shortest_distance_across_A": "The shortest distance between an atom of the substrate and one of the film.", "interface_dipole_eV": "How far joining raises the film's levels against the substrate's, from where a common vacuum level puts them.", "standard_errors": "Rough allowances for tied endings, a field in a slab, charge in r²SCAN's bands or a semimetal's gap on the k-mesh. They aren't statistical, and leave out the method's own error."}, "search": ["the learned potential PET-MAD, with D3's dispersion, relaxed 64 placings of 3 pairs of endings, and has a work of separation of 2.28 J/m² for this one", "LaAlO₃(100) is made neutral by a partly filled outer plane, and ends, before relaxing and in 4 cells of its face, in Al₄O₇, La₄O₄ at 1.9 Å", "Ag₂O₃ ends, before relaxing and in one cell of its face, in O, Ag at 0.5 Å, O at 1.1 Å, Ag at 1.7 Å"], "other_endings": ["in the same DFT with LaAlO₃ ending in O, La₄O₄ at 1.9 Å, which ranks 0.16 J/m² behind: valence offset −0.54 eV, conduction offset −3.71 eV, dipole +0.91 eV and work of separation 1.76 J/m², with a bare ionisation energy of 6.22 eV for LaAlO₃ and Ag–O nearest across (its joined cell's furthest atom, of Ag, moved 1.37 Å; less sure, for a field in a slab, next to no gap in the joined cell and a rearranged joined cell)", "in the same DFT with LaAlO₃ ending in La₂O₂, Al₄O₈ at 1.9 Å, which ranks 0.74 J/m² behind: valence offset −0.59 eV, conduction offset −3.76 eV, dipole +2.12 eV and work of separation 1.36 J/m², with a bare ionisation energy of 4.96 eV for LaAlO₃ and Ag–O nearest across (its joined cell's furthest atom, of Ag, moved 1.53 Å; less sure, for a field in a slab, next to no gap in the joined cell, a rearranged joined cell and the start of a reaction or of mixing)", "another pair of endings ties with the first, in this ranking or in the potential's alone, so its values could have come first"], "bonding": "shortest distance across 1.85 Å (O–Al, the film's atom first); contacts within 1.17 times their covalent radii and 0.7 Å of both atoms' shortest: O–Al 7.0 per nm² at 1.85–1.96 Å, Ag–O 3.5 per nm² at 2.00 Å", "structure": {"cell_A": [[7.55, 0.0, 0.0], [0.0, 7.55, 0.0], [0.0, 0.0, 56.0]], "symbols": "O La O La O La O La O Al O O Al O O Al O O Al O O La O La O La O La O Al O O Al O O Al O O Al O O La O La O La O La O Al O O Al O O Al O O Al O O La O La O La O La O Al O O Al O O Al O O Al O O La O La O La O La O Al O O Al O Al O O Al O O O Ag O Ag O O Ag O Ag O O Ag O Ag O O Ag O Ag O O Ag O Ag O O Ag O Ag O O Ag O Ag O O Ag O Ag O O Ag O Ag O O Ag O Ag O O Ag O Ag O O Ag O Ag O O Ag O Ag O O Ag O Ag O O Ag O Ag O O Ag O Ag O O Ag O Ag O O Ag O Ag O O Ag O Ag O O Ag O Ag O O Ag O Ag O", "substrate_atoms": 100, "positions_from_the_learned_potential_A": [[5.66, 3.78, 7.26], [7.52, 7.55, 8.83], [5.66, 6.03, 8.71], [7.4, 3.78, 8.55], [5.66, 1.52, 8.71], [3.81, 7.55, 8.83], [1.88, 5.67, 8.56], [3.93, 3.77, 8.55], [1.89, 1.88, 8.56], [5.66, 5.68, 10.57], [7.55, 5.67, 10.55], [5.66, 7.55, 10.83], [5.66, 1.86, 10.57], [7.55, 1.87, 10.54], [5.66, 3.77, 10.34], [1.89, 5.62, 10.49], [3.77, 5.67, 10.54], [1.89, 0.0, 10.53], [1.89, 1.93, 10.49], [3.77, 1.87, 10.55], [1.89, 3.77, 10.63], [0.03, 0.0, 12.47], [5.66, 5.54, 12.44], [0.01, 3.78, 12.44], [5.66, 2.01, 12.44], [3.74, 0.0, 12.47], [1.89, 5.69, 12.44], [3.76, 3.78, 12.43], [1.89, 1.85, 12.44], [5.66, 5.66, 14.33], [0.0, 5.66, 14.33], [5.66, 0.0, 14.33], [5.66, 1.89, 14.33], [0.0, 1.89, 14.33], [5.66, 3.77, 14.33], [1.89, 5.66, 14.33], [3.77, 5.66, 14.33], [1.89, 0.0, 14.33], [1.89, 1.89, 14.33], [3.77, 1.89, 14.33], [1.89, 3.77, 14.33], [0.0, 0.0, 16.22], [5.66, 5.66, 16.22], [0.0, 3.77, 16.22], [5.66, 1.89, 16.22], [3.77, 0.0, 16.22], [1.89, 5.66, 16.22], [3.77, 3.77, 16.22], [1.89, 1.89, 16.22], [5.66, 5.66, 18.11], [0.0, 5.66, 18.11], [5.66, 0.0, 18.11], [5.66, 1.89, 18.11], [0.0, 1.89, 18.11], [5.66, 3.77, 18.11], [1.89, 5.66, 18.11], [3.77, 5.66, 18.11], [1.89, 0.0, 18.11], [1.89, 1.89, 18.11], [3.77, 1.89, 18.11], [1.89, 3.77, 18.11], [0.0, 0.0, 19.99], [5.66, 5.66, 19.99], [0.0, 3.77, 19.99], [5.66, 1.89, 19.99], [3.77, 0.0, 19.99], [1.89, 5.66, 19.99], [3.77, 3.77, 19.99], [1.89, 1.89, 19.99], [5.64, 5.64, 21.9], [7.54, 5.67, 21.9], [5.66, 7.54, 21.95], [5.68, 1.91, 21.9], [0.0, 1.87, 21.78], [5.67, 3.77, 21.74], [1.9, 5.68, 21.86], [3.78, 5.67, 21.77], [1.89, 0.0, 21.77], [1.88, 1.87, 21.86], [3.78, 1.88, 21.89], [1.89, 3.78, 21.84], [0.07, 0.02, 23.81], [5.49, 5.4, 23.81], [0.08, 3.79, 23.75], [5.8, 2.1, 23.8], [3.7, 7.54, 23.81], [1.99, 5.75, 23.71], [3.69, 3.78, 23.75], [1.81, 1.83, 23.71], [5.73, 5.75, 25.62], [7.51, 5.58, 25.32], [5.65, 7.51, 25.36], [5.6, 1.71, 25.65], [7.46, 2.11, 25.69], [1.75, 5.68, 25.7], [3.72, 5.64, 25.76], [1.84, 0.04, 25.5], [2.05, 1.93, 25.62], [3.86, 1.98, 25.41], [1.91, 3.79, 25.34], [2.55, 2.48, 48.74], [2.54, 0.58, 48.27], [7.51, 3.65, 48.03], [1.8, 3.45, 47.19], [1.23, 0.93, 46.6], [1.17, 4.62, 45.6], [1.69, 7.22, 45.11], [2.34, 2.3, 44.49], [7.22, 1.65, 43.9], [2.15, 6.17, 43.45], [0.89, 1.14, 42.34], [0.94, 6.69, 41.89], [1.07, 4.83, 41.28], [0.42, 2.17, 40.68], [2.42, 2.1, 40.22], [7.45, 3.36, 39.11], [2.93, 0.91, 38.66], [1.06, 1.06, 38.05], [0.94, 2.92, 37.45], [3.41, 7.43, 36.99], [2.15, 2.4, 35.89], [2.2, 0.4, 35.43], [7.36, 3.57, 34.83], [1.67, 3.43, 34.22], [1.16, 0.84, 33.77], [1.16, 4.62, 32.66], [1.66, 7.17, 32.21], [2.34, 2.31, 31.51], [7.23, 1.62, 31.04], [2.2, 6.18, 30.51], [0.73, 1.13, 29.45], [1.08, 6.69, 28.88], [1.68, 5.26, 27.58], [0.16, 1.9, 27.66], [2.09, 2.18, 27.44], [5.06, 5.0, 48.74], [5.06, 3.09, 48.27], [2.47, 6.17, 48.03], [4.32, 5.97, 47.19], [3.74, 3.44, 46.6], [3.68, 7.14, 45.6], [4.2, 2.18, 45.11], [4.85, 4.82, 44.49], [2.19, 4.17, 43.9], [4.66, 1.14, 43.45], [3.41, 3.66, 42.34], [3.46, 1.66, 41.89], [3.58, 7.35, 41.28], [2.93, 4.69, 40.68], [4.93, 4.62, 40.22], [2.42, 5.88, 39.11], [5.45, 3.43, 38.66], [3.58, 3.57, 38.05], [3.46, 5.43, 37.45], [5.92, 2.4, 36.99], [4.66, 4.91, 35.89], [4.72, 2.92, 35.43], [2.32, 6.09, 34.83], [4.19, 5.95, 34.22], [3.68, 3.36, 33.77], [3.68, 7.13, 32.66], [4.19, 2.16, 32.18], [4.82, 4.77, 31.68], [2.23, 4.2, 30.94], [4.64, 1.16, 30.48], [3.47, 3.75, 29.35], [3.33, 1.75, 28.98], [3.52, 7.47, 28.4], [3.61, 4.73, 27.55], [5.55, 4.44, 26.89], [0.03, 7.51, 48.74], [0.02, 5.61, 48.27], [4.99, 1.13, 48.03], [6.83, 0.93, 47.19], [6.26, 5.96, 46.6], [6.2, 2.11, 45.6], [6.72, 4.7, 45.11], [7.37, 7.34, 44.49], [4.7, 6.68, 43.9], [7.18, 3.65, 43.45], [5.92, 6.17, 42.34], [5.98, 4.18, 41.89], [6.1, 2.31, 41.28], [5.45, 7.21, 40.68], [7.45, 7.13, 40.22], [4.93, 0.84, 39.11], [0.42, 5.95, 38.66], [6.1, 6.09, 38.05], [5.98, 0.4, 37.45], [0.89, 4.91, 36.99], [7.18, 7.43, 35.89], [7.24, 5.43, 35.43], [4.84, 1.05, 34.83], [6.71, 0.91, 34.22], [6.19, 5.87, 33.77], [6.19, 2.1, 32.66], [6.71, 4.66, 32.21], [7.34, 7.27, 31.57], [4.66, 6.62, 30.98], [7.24, 3.6, 30.54], [5.55, 5.87, 29.36], [6.42, 4.05, 28.73], [5.68, 1.77, 27.52], [5.5, 7.41, 28.18], [7.33, 7.06, 27.5]], "relaxed_positions_A": [[5.66, 3.78, 7.26], [7.52, 7.55, 8.83], [5.66, 6.03, 8.71], [7.4, 3.78, 8.55], [5.66, 1.52, 8.71], [3.81, 7.55, 8.83], [1.88, 5.67, 8.56], [3.93, 3.77, 8.55], [1.89, 1.88, 8.56], [5.66, 5.68, 10.57], [7.55, 5.67, 10.55], [5.66, 7.55, 10.83], [5.66, 1.86, 10.57], [7.55, 1.87, 10.54], [5.66, 3.77, 10.34], [1.89, 5.62, 10.49], [3.77, 5.67, 10.54], [1.89, 0.0, 10.53], [1.89, 1.93, 10.49], [3.77, 1.87, 10.55], [1.89, 3.77, 10.63], [0.03, 0.0, 12.47], [5.66, 5.54, 12.44], [0.01, 3.78, 12.44], [5.66, 2.01, 12.44], [3.74, 0.0, 12.47], [1.89, 5.69, 12.44], [3.76, 3.78, 12.43], [1.89, 1.85, 12.44], [5.66, 5.66, 14.33], [0.0, 5.66, 14.33], [5.66, 0.0, 14.33], [5.66, 1.89, 14.33], [0.0, 1.89, 14.33], [5.66, 3.77, 14.33], [1.89, 5.66, 14.33], [3.77, 5.66, 14.33], [1.89, 0.0, 14.33], [1.89, 1.89, 14.33], [3.77, 1.89, 14.33], [1.89, 3.77, 14.33], [0.0, 0.0, 16.22], [5.66, 5.66, 16.22], [0.0, 3.77, 16.22], [5.66, 1.89, 16.22], [3.77, 0.0, 16.22], [1.89, 5.66, 16.22], [3.77, 3.77, 16.22], [1.89, 1.89, 16.22], [5.66, 5.66, 18.11], [0.0, 5.66, 18.11], [5.66, 0.0, 18.11], [5.66, 1.89, 18.11], [0.0, 1.89, 18.11], [5.66, 3.77, 18.11], [1.89, 5.66, 18.11], [3.77, 5.66, 18.11], [1.89, 0.0, 18.11], [1.89, 1.89, 18.11], [3.77, 1.89, 18.11], [1.89, 3.77, 18.11], [0.0, 0.0, 19.99], [5.66, 5.66, 19.99], [0.0, 3.77, 19.99], [5.66, 1.89, 19.99], [3.77, 0.0, 19.99], [1.89, 5.66, 19.99], [3.77, 3.77, 19.99], [1.89, 1.89, 19.99], [5.64, 5.64, 21.9], [7.53, 5.68, 21.95], [5.65, 7.54, 22.0], [5.68, 1.9, 21.9], [-0.0, 1.87, 21.82], [5.67, 3.77, 21.79], [1.89, 5.69, 21.87], [3.77, 5.67, 21.82], [1.89, 0.0, 21.82], [1.87, 1.87, 21.87], [3.78, 1.89, 21.94], [1.88, 3.78, 21.89], [0.05, 0.02, 23.82], [5.48, 5.42, 23.85], [0.06, 3.78, 23.75], [5.8, 2.07, 23.84], [3.71, 7.54, 23.81], [1.98, 5.75, 23.75], [3.69, 3.78, 23.74], [1.81, 1.83, 23.75], [5.7, 5.75, 25.65], [7.48, 5.57, 25.39], [5.63, 7.51, 25.48], [5.6, 1.71, 25.69], [7.41, 2.16, 25.76], [1.73, 5.67, 25.7], [3.73, 5.6, 25.81], [1.84, 0.04, 25.57], [2.06, 1.93, 25.65], [3.87, 2.01, 25.47], [1.9, 3.79, 25.38], [2.57, 2.45, 48.75], [2.57, 0.54, 48.28], [7.53, 3.62, 48.04], [1.82, 3.42, 47.2], [1.25, 0.89, 46.61], [1.19, 4.59, 45.61], [1.71, 7.18, 45.12], [2.36, 2.27, 44.5], [7.25, 1.62, 43.91], [2.17, 6.14, 43.45], [0.91, 1.11, 42.35], [0.97, 6.66, 41.9], [1.09, 4.8, 41.29], [0.44, 2.14, 40.68], [2.44, 2.07, 40.23], [7.48, 3.33, 39.12], [2.96, 0.88, 38.67], [1.09, 1.02, 38.06], [0.97, 2.88, 37.46], [3.43, 7.4, 37.0], [2.17, 2.36, 35.9], [2.23, 0.37, 35.44], [7.38, 3.54, 34.84], [1.7, 3.4, 34.23], [1.18, 0.81, 33.77], [1.18, 4.58, 32.67], [1.71, 7.16, 32.2], [2.38, 2.3, 31.55], [7.25, 1.6, 31.06], [2.22, 6.14, 30.52], [0.77, 1.14, 29.49], [1.13, 6.71, 28.89], [1.63, 5.23, 27.6], [0.18, 1.95, 27.72], [2.12, 2.21, 27.47], [5.09, 4.96, 48.75], [5.08, 3.06, 48.28], [2.5, 6.13, 48.04], [4.34, 5.93, 47.2], [3.77, 3.41, 46.61], [3.71, 7.11, 45.61], [4.23, 2.15, 45.12], [4.88, 4.79, 44.5], [2.21, 4.14, 43.91], [4.69, 1.1, 43.45], [3.43, 3.62, 42.35], [3.49, 1.63, 41.9], [3.61, 7.31, 41.29], [2.96, 4.66, 40.68], [4.96, 4.58, 40.23], [2.44, 5.84, 39.12], [5.47, 3.4, 38.67], [3.61, 3.54, 38.06], [3.49, 5.4, 37.46], [5.95, 2.36, 37.0], [4.69, 4.88, 35.9], [4.74, 2.88, 35.44], [2.35, 6.05, 34.84], [4.22, 5.91, 34.23], [3.7, 3.32, 33.77], [3.7, 7.1, 32.67], [4.23, 2.15, 32.19], [4.86, 4.76, 31.68], [2.27, 4.18, 30.97], [4.67, 1.12, 30.5], [3.49, 3.72, 29.39], [3.37, 1.71, 28.98], [3.62, 7.4, 28.44], [3.55, 4.72, 27.6], [5.51, 4.53, 27.03], [0.06, 7.48, 48.75], [0.05, 5.58, 48.28], [5.02, 1.1, 48.04], [6.86, 0.9, 47.2], [6.29, 5.93, 46.61], [6.22, 2.07, 45.61], [6.75, 4.67, 45.12], [7.4, 7.3, 44.5], [4.73, 6.65, 43.91], [7.21, 3.62, 43.45], [5.95, 6.14, 42.35], [6.0, 4.14, 41.9], [6.12, 2.28, 41.29], [5.47, 7.17, 40.68], [7.48, 7.1, 40.23], [4.96, 0.81, 39.12], [0.44, 5.91, 38.67], [6.12, 6.06, 38.06], [6.0, 0.37, 37.46], [0.91, 4.88, 37.0], [7.21, 7.4, 35.9], [7.26, 5.4, 35.44], [4.87, 1.02, 34.84], [6.73, 0.88, 34.23], [6.22, 5.84, 33.77], [6.22, 2.07, 32.67], [6.75, 4.65, 32.21], [7.38, 7.28, 31.62], [4.73, 6.6, 31.02], [7.24, 3.57, 30.54], [5.91, 5.96, 29.5], [6.32, 4.05, 28.81], [5.68, 1.84, 27.59], [5.58, 7.41, 28.18], [7.41, 7.17, 27.5]], "largest_force_eV_per_A": 0.015}, "notes_on_the_results": {"warnings": ["The slab of LaAlO₃ carries a field, by which its levels are put 0.26 eV higher at the interface than in its middle. The values are less sure for that.", "LaAlO₃'s bare levels, and so the dipole, are those of its partly filled plane, and may be far from a real surface's. So may the line-up, where the crystals hardly bond."]}, "run_times": ["structure search with the learned potential PET-MAD and D3 (205 atoms): 923 s on 16 vCPUs (AMD EPYC).", "r²SCAN+rVV10 potentials and edges of a bulk crystal in our DFT code, 2 runs (5 to 10 atoms): 4 to 10 s each on 16 vCPUs (AMD EPYC, Intel Xeon).", "HSE06 band edges of a bulk crystal in our DFT code, 2 runs (5 to 10 atoms): 5 to 29 s each on 16 vCPUs (AMD EPYC, Intel Xeon).", "r²SCAN+rVV10 relaxation of a slab in our DFT code, 7 runs (100 to 205 atoms): 39 to 1,485 s each on 16 vCPUs (AMD EPYC, Intel Xeon).", "r²SCAN+rVV10 single point of a slab in our DFT code, 7 runs (100 to 205 atoms): 64 to 1,697 s each on 16 vCPUs (AMD EPYC, Intel Xeon)."]}